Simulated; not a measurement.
{"property": "cleavage with guests", "host": "Co", "host_structure": "hcp", "plane": "(0 0 0 1)", "guest": "Mg on Co sites", "coverage": "4.78 per nm², which is 1 in 4 of the plane's own cells", "series": ["The cleavage of hcp Co on (0 0 0 1), with guests on Co sites, 1 in 4 cells", "The cleavage of hcp Co on (0 0 0 1), with Mg on Co sites"], "definition": "The guests lie in an ordered sheet at the cut. The work of separation is the energy to part the crystal at a cut, per unit area, and so is the sum of the two new faces' energies. The rigid one moves the two sides apart with no atom relaxed, and the traction is its slope with the opening. The relaxed work's change for each guest is the guest's energy on the new face less that in the crystal, which is the segregation energy in Rice and Wang's theory of embrittlement. A negative one weakens the crystal. The number of guests is fixed, as in a fast fracture, and every cell is neutral. The relaxed work takes them from their lowest form in the crystal to their lowest on a face, and the rigid one parts the crystal as it has relaxed around them. The rigid values are those of one cut. The cut one layer further along, or one that leaves the guests on the other half, can be weaker. Other defects of the same atoms in the crystal, such as an interstitial guest beside a vacancy, weren't searched, and may be lower. The z axis is the plane's normal, so a slab's upper face is (0 0 0 1).", "method": "PBEsol in VASP 6.6.1 (a patched build), on 32 sites that are 15.9 Å thick, in a cell of 4.91 × 4.91 Å at 60°, with about 12.5 Å of vacuum once they're apart. The learned potential PET-OMat ranked the plane's cuts, of which PBEsol's lowest was taken, and searched the clean faces for a reconstruction in this cell. It then relaxed the guest from the faces' outermost Co sites, and from each sort of Co site in the crystal, in 22 relaxations. PBEsol relaxed the lowest forms, and every value and structure here is DFT's. In the crystal the plane's lattice and the cell's lean were held, and its height relaxed on the coarser mesh, so the traction at no opening isn't quite zero. The guest was given no moment of its own in its relaxations. Proposed forms in which a layer peels off, or a whole dense plane of a clean face slides onto other sites, were left out, since in a metastable crystal they begin another phase. The slab's middle, with 8 of its atoms, was held as in the crystal. The rest was relaxed on 36 k-points, and the energy is on 81 k-points, with Methfessel–Paxton smearing of 0.16 eV and, where its faces differ, a dipole correction. A relaxation had that only if the slab has a gap and its two vacuum levels differ by over 1 eV. The closed cell has the same points in the plane, and its cut was opened by lengthening its third vector, with fewer points along that as it opens, which can move the curve's tail by up to 3% of the work. All values are from plane waves to 600 eV and the PAW datasets Co_sv_GW and Mg. Stresses were corrected for the basis's Pulay stress. The runs had collinear spin, from a ferromagnetic start. r²SCAN, RPBE and r²SCAN+rVV10 repeated the key energies, and the traction at PBEsol's peak, as single points on its structures, strained to their own lattices, but for r²SCAN+rVV10, which is on r²SCAN's. The other functionals had the starting moments of PBEsol's magnetic states, and tried no others. Bader's charges are from critic2. Neighbours are listed out to 2.98 Å, or to 1.22 times the nearest one's distance if that is more, and gaps are those on the k-mesh. There is no spin–orbit coupling, zero-point motion or temperature.", "known_errors": "On the cases calculated so far, the main method missed its check against published measurements, most of them taken from abstracts or at second hand: against solutes' measured enthalpies of segregation to elements' surfaces, the sign was right in 63 of 69. The size was off by 85% (0.33 eV) at the median of 30, and typically 1.7 times the measured one, and the order was right in 87% of the pairs whose measurements differ by over 30%. In a few tests, a finer k-mesh, a thicker slab or single points in a second code, our DFT code, moved a guest's change in the relaxed work by about 0.01 eV, or under 1% of its cell's work. A harder search of 9 random cases moved none by over 0.01 eV. Those forms are included, but a face, or a guest on a site, may have a lower one too. The changes in the rigid work and the traction depend far more on the guest's form, and on how it lies to the cut: with N in AlN, two equally low forms give the first as 0.0 and −1.0 eV. r²SCAN overstates ferromagnetic metals' moments, so PBEsol is the main method here.", "change_in_the_relaxed_work_eV_per_guest": {"PBEsol": -1.53, "r2SCAN": -1.57, "RPBE": -1.27, "r2SCAN+rVV10": -1.68}, "agreement_on_that_change": "The methods agree on the sign. They span 0.41 eV, or 27% of their mean size.", "change_in_the_relaxed_work_percent": {"PBEsol": -23.1, "r2SCAN": -27.1, "RPBE": -24.4, "r2SCAN+rVV10": -25.1}, "change_in_the_rigid_work_eV_per_guest": {"PBEsol": -0.66, "r2SCAN": -0.65, "RPBE": -0.54, "r2SCAN+rVV10": -0.73}, "change_in_the_peak_traction_percent": {"PBEsol": -11.4, "r2SCAN": -11.5, "RPBE": -11.1, "r2SCAN+rVV10": -11.5}, "agreement_on_the_traction's_change": "The methods agree on the sign. They span 0.4 percentage points, or 4% of their mean size.", "relaxed_work_of_separation_J_per_m2": {"with_guests": {"PBEsol": 3.9, "r2SCAN": 3.19, "RPBE": 2.87, "r2SCAN+rVV10": 3.8}, "clean": {"PBEsol": 5.07, "r2SCAN": 4.38, "RPBE": 3.8, "r2SCAN+rVV10": 5.07}}, "peak_traction_GPa": {"with_guests": {"PBEsol": 32.2, "r2SCAN": 30.7, "RPBE": 25.7, "r2SCAN+rVV10": 32.6}, "clean": {"PBEsol": 36.3, "r2SCAN": 34.7, "RPBE": 28.9, "r2SCAN+rVV10": 36.9}}, "cut": {"bonds_broken_in_the_cell": "12 Co–Co of 2.44 Å", "outermost_atoms": "4 Co on both faces", "gap_between_its_atomic_planes_ang": 1.98}, "perfect_crystal_PBEsol": {"space_group": "P6_3/mmc (194)", "conventional_cell_to_which_the_indices_refer": {"a_ang": 2.457, "c_ang": 3.969, "gamma": 120.0}, "atoms": [{"element": "Co", "neighbours_ang": "6 Co at 2.439, 6 Co at 2.457", "bader_charge_e": 0.0, "moment_muB": 1.64}]}, "guest_in_the_crystal_PBEsol": {"distance_from_the_cut's_middle_ang": 1.05, "neighbours_ang": "6 Co at 2.457, 6 Co at 2.536", "bader_charge_e": 1.49, "moment_muB": -0.05, "expansion_along_the_normal_ang": 0.14, "starts_on_the_coarser_mesh": [{"start": "one of the search's", "ended": "as the one given"}], "structure": {"cell_ang": [[4.915, 0.0, 0.0], [2.457, 4.256, 0.0], [0.0, 0.0, 16.019]], "atoms_ang": ["Co -1.229 -0.726 1.090", "Co -1.229 0.709 3.051", "Co -1.229 -0.711 5.022", "Co -1.229 0.709 7.008", "Co -1.229 -0.711 8.994", "Co -1.229 0.709 10.965", "Co -1.229 -0.726 12.927", "Co 0.014 1.427 1.090", "Co -0.005 2.840 3.029", "Co 0.002 1.420 5.022", "Co -0.001 2.838 7.008", "Co 0.002 1.420 8.994", "Co -0.005 2.840 10.987", "Co 0.014 1.427 12.927", "Co 0.017 2.827 15.018", "Co 1.229 -0.709 0.969", "Co 1.229 0.704 3.029", "Co 1.229 -0.709 5.036", "Co 1.229 0.708 7.008", "Co 1.229 -0.709 8.980", "Co 1.229 0.704 10.987", "Co 1.229 -0.709 13.047", "Co 1.229 0.729 15.018", "Co 2.443 1.427 1.090", "Co 2.462 2.840 3.029", "Co 2.456 1.420 5.022", "Co 2.458 2.838 7.008", "Co 2.456 1.420 8.994", "Co 2.462 2.840 10.987", "Co 2.443 1.427 12.927", "Co 2.440 2.827 15.018", "Mg -1.229 0.709 15.018"]}}, "guest_on_a_face_PBEsol": {"face": "upper", "height_over_the_host's_outermost_atom_ang": 0.93, "neighbours_ang": "6 Co at 2.627, 3 Co at 3.126", "bader_charge_e": 1.36, "moment_muB": -0.04, "work_function_eV": {"upper_face": 3.9, "lower_face": 5.14}, "moment_muB_per_cell": 48.89, "starts_on_the_coarser_mesh": [{"start": "one of the search's", "ended": "as the one given"}], "structure": {"cell_ang": [[4.915, 0.0, 0.0], [2.457, 4.256, 0.0], [0.0, 0.0, 26.4]], "atoms_ang": ["Co -1.230 -0.709 6.297", "Co -1.230 0.710 8.228", "Co -1.230 -0.708 10.235", "Co -1.230 0.710 12.203", "Co -1.230 -0.709 14.188", "Co -1.230 0.710 16.144", "Co -1.230 -0.677 18.161", "Co -0.001 1.419 6.297", "Co -0.001 2.838 8.224", "Co -0.002 1.419 10.235", "Co -0.001 2.838 12.203", "Co -0.001 1.419 14.188", "Co 0.009 2.833 16.175", "Co -0.029 1.403 18.161", "Co 0.005 2.835 20.034", "Co 1.228 -0.709 6.298", "Co 1.228 0.710 8.224", "Co 1.228 -0.709 10.237", "Co 1.228 0.710 12.203", "Co 1.228 -0.709 14.188", "Co 1.228 0.721 16.175", "Co 1.228 -0.709 18.113", "Co 1.228 0.716 20.034", "Co 2.457 1.419 6.297", "Co 2.457 2.838 8.224", "Co 2.457 1.419 10.235", "Co 2.456 2.838 12.203", "Co 2.456 1.419 14.188", "Co 2.447 2.833 16.175", "Co 2.484 1.403 18.161", "Co 2.451 2.835 20.034", "Mg -1.230 0.710 20.963"]}}, "clean_slab_PBEsol": {"work_function_eV": 5.13, "moment_muB_per_cell": 51.3, "largest_move_from_the_crystal's_sites_ang": 0.04}, "rigid_opening_with_guests_PBEsol": {"columns": ["opening_ang", "energy_J_per_m2", "traction_GPa", "largest_moment_muB"], "rows": ["0 | 0.0 | 0.45 | 1.65", "0.25 | 0.367 | 25.1 | 1.66", "0.45 | 0.947 | 31.6 | 1.71", "0.55 | 1.267 | 32.2 | 1.72", "0.65 | 1.587 | 31.7 | 1.74", "0.9 | 2.332 | 27.3 | 1.76", "1.4 | 3.434 | 16.7 | 1.78", "2.2 | 4.277 | 5.82 | 1.78", "apart | 4.637 | – | 1.78"]}, "rigid_opening_clean_PBEsol": {"columns": ["opening_ang", "energy_J_per_m2", "traction_GPa", "largest_moment_muB"], "rows": ["0 | 0.0 | -0.28 | 1.64", "0.25 | 0.416 | 28.7 | 1.7", "0.45 | 1.076 | 35.7 | 1.74", "0.54 | 1.403 | 36.3 | 1.75", "0.65 | 1.801 | 35.6 | 1.76", "0.9 | 2.638 | 30.7 | 1.77", "1.4 | 3.866 | 18.5 | 1.77", "2.2 | 4.782 | 6.15 | 1.76", "apart | 5.146 | – | 1.75"]}, "run_times": ["PBEsol relaxation of the crystal, in VASP (2 atoms): 621 s on 16 vCPUs (AMD EPYC).", "a search of cuts and their faces on the learned potential PET-OMat (8 atoms): 59 s on 16 vCPUs (Intel Xeon).", "PBEsol relaxation of a slab, in VASP (8 atoms): 302 s on 16 vCPUs (AMD EPYC).", "PBEsol relaxation of a slab, from a shake, in VASP (8 atoms): 1,439 s on 16 vCPUs (AMD EPYC).", "a search of faces in a wider cell on the learned potential PET-OMat (32 atoms): 174 s on 16 vCPUs (AMD EPYC).", "PBEsol relaxation of a slab, in VASP, 2 runs (32 atoms): 1,550 to 2,997 s each on 32 vCPUs (AMD EPYC).", "PBEsol relaxation of a slab, from a shake, in VASP (32 atoms): 11,668 s on 32 vCPUs (AMD EPYC).", "a search of a guest's sites on the learned potential PET-OMat (32 atoms): 50 s on 16 vCPUs (Intel Xeon).", "PBEsol single point of the closed cell, in VASP, 3 runs (32 atoms): 987 to 1,644 s each on 32 vCPUs (AMD EPYC, Intel Xeon).", "PBEsol single point of a slab, in VASP, 4 runs (32 atoms): 1,635 to 2,716 s each on 32 vCPUs (AMD EPYC, Intel Xeon).", "PBEsol single point of a partly opened cut, in VASP, 14 runs (32 atoms): 1,065 to 2,934 s each on 32 vCPUs (AMD EPYC, Intel Xeon).", "r²SCAN relaxation of the crystal, in VASP (2 atoms): 538 s on 16 vCPUs (AMD EPYC).", "r²SCAN single point of the closed cell, in VASP, 2 runs (32 atoms): 1,432 to 2,299 s each on 32 vCPUs (AMD EPYC).", "r²SCAN single point of a slab, in VASP, 4 runs (32 atoms): 1,884 to 4,553 s each on 32 vCPUs (AMD EPYC, Intel Xeon).", "r²SCAN single point of a partly opened cut, in VASP, 2 runs (32 atoms): 2,035 to 2,935 s each on 32 vCPUs (AMD EPYC).", "RPBE relaxation of the crystal, in VASP (2 atoms): 219 s on 16 vCPUs (AMD EPYC).", "RPBE single point of the closed cell, in VASP, 2 runs (32 atoms): 1,320 to 1,780 s each on 32 vCPUs (AMD EPYC).", "RPBE single point of a slab, in VASP, 4 runs (32 atoms): 1,266 to 2,448 s each on 32 vCPUs (AMD EPYC, Intel Xeon).", "RPBE single point of a partly opened cut, in VASP, 2 runs (32 atoms): 1,412 to 1,604 s each on 32 vCPUs (AMD EPYC, Intel Xeon).", "r²SCAN+rVV10 single point of the closed cell, in VASP, 2 runs (32 atoms): 1,578 to 2,152 s each on 32 vCPUs (AMD EPYC, Intel Xeon).", "r²SCAN+rVV10 single point of a slab, in VASP, 4 runs (32 atoms): 2,270 to 4,058 s each on 32 vCPUs (AMD EPYC, Intel Xeon).", "r²SCAN+rVV10 single point of a partly opened cut, in VASP, 2 runs (32 atoms): 2,875 to 3,358 s each on 32 vCPUs (AMD EPYC).", "PBEsol relaxation of the crystal with its guest, in VASP (32 atoms): 2,585 s on 32 vCPUs (AMD EPYC)."]}